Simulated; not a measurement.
{"series": "Pairs of an interstitial H with a defect on a site of C in diamond, at the charge -2", "what_changes": "the partner", "about": "These values are gathered from the members' own records, and the series may have further members that aren't given here. A pair of members is compared in the methods that have both. The methods disagree on it if two put it in opposite orders, each by more than any stated margin, and it's otherwise too close to tell if one is within that margin. Signs are counted likewise. A percentage is null where the mean size is within the margin. Agreement between methods doesn't show that they're right.", "quantities": [{"quantity": "the relaxation volume with the Fermi level tied to the valence band's edge, in Å³", "methods_and_checks": ["Plane-wave PAW DFT, from supercells' stresses, with each method on its own lattice. Against measurements, and as a share of their mean size, HSE06 missed the volumes of 12 dopants in Si, Ge, GaAs and diamond by 20% on average, the pressure shifts of 16 levels in Si, Ge, GaAs and InP by 19%, and the traceless dipoles of 6 defects in Si and diamond by 26%, with every clear sign right. Most of those levels' shifts are largely the band's own. No other host was checked, and so no oxide or nitride."], "members": [{"member": "Al on a site of C", "note": "In the search this pair lay above its separated parts at every Fermi level, so it isn't bound, and would last only while they can't move.", "HSE06": 15.6, "DD-r²SCAN": 15.7, "r²SCAN": 16.0}, {"member": "B on a site of C", "note": "In the search this pair lay above its separated parts at every Fermi level, so it isn't bound, and would last only while they can't move.", "HSE06": 7.3, "DD-r²SCAN": 7.4, "r²SCAN": 7.4}], "agreement": {"margin": 0.7, "all methods": {"on_each_member's_sign": {"agree": 2, "disagree": 0}, "on_each_pair's_order": {"agree": 1, "disagree": 0}}, "DD-r²SCAN against HSE06": {"on_each_member's_sign": {"agree": 2, "disagree": 0}, "on_each_pair's_order": {"agree": 1, "disagree": 0}, "mean_difference": 0.1, "mean_absolute_difference_as_percent_of_the_mean_size": 0.9, "mean_absolute_difference_in_changes_between_members_as_percent_of_their_mean_size": 0.0}, "r²SCAN against HSE06": {"on_each_member's_sign": {"agree": 2, "disagree": 0}, "on_each_pair's_order": {"agree": 1, "disagree": 0}, "mean_difference": 0.25, "mean_absolute_difference_as_percent_of_the_mean_size": 2.2, "mean_absolute_difference_in_changes_between_members_as_percent_of_their_mean_size": 3.6}}}]}